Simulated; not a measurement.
{"formula": "Ba3Sr2Ti5O15", "space_group": "C2/m", "property": "the electronic and static permittivities, Born charges and optical vibrations at Γ", "method": {"name": "the dielectric response, starting from the crystal as relaxed in r²SCAN", "program": "our DFT code", "run_in": "r²SCAN", "as_run": ["Our DFT code calculated the response to a field and the vibrations at Γ by perturbation theory in r²SCAN, for the relaxed crystal."], "by_quantity": ["birefringence: r²SCAN, of the electrons alone, at long wavelengths; in size", "refractive index: r²SCAN, of the electrons alone, at long wavelengths"], "in_general": "Perturbation theory gives the electronic permittivity and, except in most magnets, the Born charges. Where it can't take the ground state's functional, another stands in. Harmonic vibrations give the ions' part. Against measurements, r²SCAN's electronic permittivity was typically 5% off (HSE06's 2%), at worst 31% high or 66% low, and the top frequency 3%. Across 120 crystals, r²SCAN's static permittivity was typically 4% off below 20, and 21% above. Our DFT code gives the electrons' response and force constants. A repeat uses VASP. Our own scripts take slopes where runs give only forces or Berry phases, impose symmetry and sum rules, find the modes, and apply Gonze and Lee's formulas.", "caveats": ["The real crystal has Ba and Sr at random. This is an ordered model of it, in a supercell of five formula units, which isn't cubic."]}, "notes": ["Our DFT code calculated the response to a field and the vibrations at Γ by perturbation theory in r²SCAN, for the relaxed crystal."], "caution": "Some of these results are doubtful; see the notes after them.", "structure": {"cell": {"a": 16.79, "b": 5.602, "c": 6.861, "beta": 105.8}, "sites": [["Ba", "2a", 0, 0, 0], ["Ba", "4i", 0.4002, 0, 0.6016], ["Sr", "4i", 0.1997, 0, 0.8006], ["Ti", "2c", 0, 0, 0.5], ["Ti", "4i", 0.2011, 0, 0.2999], ["Ti", "4i", 0.3978, 0, 0.0995], ["O", "2b", 0, 0.5, 0], ["O", "4f", 0.25, 0.25, 0.5], ["O", "4i", 0.1006, 0, 0.3996], ["O", "4i", 0.2994, 0, 0.1989], ["O", "8j", 0.0523, 0.2475, 0.7002], ["O", "8j", 0.1533, 0.2504, 0.0971]], "relaxed_in": "r²SCAN", "starting_structure": "a guess, made by putting Sr on some of the Ba sites of a supercell of BaTiO3"}, "values": {"electronic_permittivity": 5.89, "static_permittivity": null, "refractive_index": 2.426, "birefringence": 0.003, "lowest_optical_vibration_at_Γ_in_cm⁻¹": -177, "highest_vibration_at_Γ_without_the_longitudinal_shift_in_cm⁻¹": 769, "highest_vibration_at_Γ_with_the_longitudinal_shift_in_cm⁻¹": 769}, "notes_on_the_results": {"notes": ["Electronic permittivity ε∞, with the ions held: 5.89 along b, and from 5.88 to 5.89 in the plane of a and c, with a mean of 5.89. Well below the gap and above the vibrations, the mean gives a refractive index of 2.426, and the birefringence is 0.003.", "Born charges in e, as means over directions, with their range over an element's sites: Ba +2.73, Sr +2.54, Ti +7.14 to +7.22, O −3.30 to −3.26.", "The static permittivity is too unsure to count as a result. A vibration at Γ is imaginary, at 177i cm⁻¹, so in r²SCAN the crystal would distort, unless zero-point motion or heat holds it. The ions' response holds only at a minimum. Moving the atoms along the vibration at 177i cm⁻¹ would lower the space group to Cm. From the electrons and the real vibrations alone, the static permittivity would be 8.29 along b, and from 8.27 to 8.52 in the plane of a and c, with a mean of 8.36.", "Optical vibrations at Γ, without the longitudinal shift, run from 177i to 769 cm⁻¹, and number 72. Other imaginary ones lie at 177i and 175i cm⁻¹. The lowest one's kinetic energy is 56% O and 43% Ti, and the highest one's 97% O. With the field that a long polar wave brings, the highest frequency in any direction is 769 cm⁻¹.", "By site, the lowest vibration's kinetic energy is 17% Ti2, 17% Ti3, 12% O6, 11% O5 and 11% O3."], "on_the_method": {"caveats": ["The static permittivity is too unsure to count as a result. A vibration at Γ is imaginary, at 177i cm⁻¹, so in r²SCAN the crystal would distort, unless zero-point motion or heat holds it.", "Other imaginary ones lie at 177i and 175i cm⁻¹."]}}, "run_times": {"this_calculation": ["Our DFT code, r²SCAN DFPT Γ-point phonons, permittivity and Born charges with their ground state (25 atoms, 60 k-points, further k-points of its own for the field's response): 2.1 min on 16 vCPUs (AMD EPYC)."]}}